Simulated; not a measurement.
{"formula": "Sr3Pd7Si2", "space_group": "R-3m", "property": "Bader charges", "method": {"name": "r²SCAN, with Bader's analysis of the density", "program": "our DFT code", "known_error": "In our tests on over 100 crystals, our DFT code's and VASP's mean charges of an element differed by 0.01 e in the median, and by about 0.3 e at most, in perchlorates, where our DFT code's match a calculation with all the electrons."}, "notes": ["Sites are numbered by element in the order of the structure's list, and are given only where an element's atoms differ by 0.05 e or more.", "A Bader charge is not an oxidation state: in a salt it's usually smaller, and in an alloy it also counts how the atoms share the space.", "Our own script averages the atoms' charges, and gives any maximum of the density on a bond between two like atoms of a non-metal or metalloid to those atoms.", "Electrons between the atoms, as in an electride, count as an atom's unless the density has a maximum there."], "structure": {"cell": {"a": 5.74, "c": 24.381}, "sites": [["Sr", "3a", 0, 0, 0], ["Sr", "6c", 0, 0, 0.1424], ["Pd", "3b", 0, 0, 0.5], ["Pd", "18h", 0.1652, 0.8348, 0.4047], ["Si", "6c", 0, 0, 0.3318]], "relaxed_in": "r²SCAN", "starting_structure": "a guess, made by putting other elements into another crystal's structure, and relaxing or resizing it with learned potentials"}, "values": {"mean_charges_e": {"Sr": 1.35, "Pd": -0.8, "Si": 0.77}, "charges_of_unlike_sites_e": {"Sr1": 1.4, "Sr2": 1.33, "Pd1": -0.76, "Pd2": -0.81}, "mean_basin_volumes_Å3": {"Sr": 18.5, "Pd": 21.8, "Si": 11.7}}, "ground_state": {"method": "r²SCAN", "program": "our DFT code", "energy_above_hull_meV_per_atom": 5, "magnetic_order": "none"}, "run_times": {"this_property": ["Our DFT code, r²SCAN single point with Bader charges (12 atoms, 392 k-points): 35 s on 4 vCPUs (AMD EPYC)."]}}